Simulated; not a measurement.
{"formula": "Y2Ru3Si5", "space_group": "Ibam", "property": "Bader charges", "method": {"name": "r²SCAN, with Bader's analysis of the density", "program": "our DFT code", "known_error": "In our tests on over 100 crystals, our DFT code's and VASP's mean charges of an element differed by 0.01 e in the median, and by about 0.3 e at most, in perchlorates, where our DFT code's match a calculation with all the electrons."}, "notes": ["Sites are numbered by element in the order of the structure's list, and are given only where an element's atoms differ by 0.05 e or more.", "A Bader charge is not an oxidation state: in a salt it's usually smaller, and in an alloy it also counts how the atoms share the space.", "Our own script averages the atoms' charges, and gives any maximum of the density on a bond between two like atoms of a non-metal or metalloid to those atoms.", "Electrons between the atoms, as in an electride, count as an atom's unless the density has a maximum there."], "structure": {"cell": {"a": 9.598, "b": 12.096, "c": 5.585}, "sites": [["Y", "8j", 0.2322, 0.3651, 0], ["Ru", "4a", 0, 0, 0.25], ["Ru", "8j", 0.0933, 0.6456, 0], ["Si", "4b", 0.5, 0, 0.25], ["Si", "8g", 0, 0.2085, 0.25], ["Si", "8j", 0.1675, 0.0963, 0]], "relaxed_in": "r²SCAN", "starting_structure": "a guess, made by putting other elements into another crystal's structure, and relaxing or resizing it with learned potentials"}, "values": {"mean_charges_e": {"Y": 1.73, "Ru": -1.19, "Si": 0.02}, "charges_of_unlike_sites_e": {"Ru1": -0.89, "Ru2": -1.33, "Si1": 0.25, "Si2": -0.06, "Si3": -0.02}, "mean_basin_volumes_Å3": {"Y": 14.3, "Ru": 19.6, "Si": 14.9}}, "ground_state": {"method": "r²SCAN", "program": "our DFT code", "energy_above_hull_meV_per_atom": 8, "magnetic_order": "none"}, "notes_on_the_results": {"notes": ["The remaining notes are on the crystal's structure and ground state.", "The crystal lies 8 meV per atom above another structure of this formula, one built by analogy with a form of Sm₂Ru₃Si₅, in space group P4/mnc."]}, "run_times": {"this_property": ["Our DFT code, r²SCAN single point with Bader charges (20 atoms, 288 k-points): 17 s on 16 vCPUs (AMD EPYC)."]}}